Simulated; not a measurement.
{"title": "Ordered monolayers of R–SH (R = octyl) on bare monoclinic ZrO₂(-111)", "method": "Plane-wave PAW DFT in VASP 6.6.1, at 0 K with no vibrations. rev-vdW-DF2 relaxed the structures, and r²SCAN+rVV10, optB88-vdW and BEEF-vdW are single points on those. The three vdW-DFs use VASP's recommended PAW datasets at 500 eV, and r²SCAN+rVV10 harder ones at 600 eV. The single points have real-space projectors, a dipole correction and on a metal a finer mesh of k-points than the relaxations. Smearing is Gaussian, of 0.15 eV on a metal and otherwise 0.03, and energies are extrapolated to none. At each density, rigid molecules with extended chains were packed from random starts, the learned potential PET-MAD-S with D3 relaxed and varied the best of those, and DFT relaxed the lowest few. The free molecule is the lowest of up to four conformers, with its chain extended. A second search on the potential began from the lowest arrangements of the heads and their protons that it had found with ethyl tails.", "known_errors": "This kind of calculation missed our marks against measured monolayers, each of which was compared at its measured density, or else at the one with the lowest energy per molecule. For 33 layers the change of work function was off by 0.5 to 0.6 eV (69 to 87%, by the functional), mostly too negative, which is about as poor as guessing one value. Only 8 of those were measured from a clean face, and there rev-vdW-DF2 was off by 0.4 eV (56%). The tilts of 22 were off by 23° (109%), mostly too large. The thicknesses of 13 were off by 18%, and the densities of 18 by 19%, both mostly too small. The energies are unchecked. A second, harder search of 55 random layers found a packing over 0.1 eV lower for 3 of them, by up to 0.3 eV (16%). It moved their changes of work function, which depend strongly on the packing, by about 0.14 eV (12%) on average, and by up to 1.6 eV. Finer k-points moved 16 layers' energies by at most 0.02 eV (0.3% on average). The layer is a perfect crystal with at most three molecules in its cell, on a flat face. So small a cell can space the heads unevenly, which overstates a layer's crowding. A real layer has disordered chains, domains and pinholes, and may rebuild the face, as thiolates do on Cu, Ag and Au by binding adatoms. The search started from the stated form of the head, with acidic protons free to move, so another form may be lower. No barrier to forming the layer, or to its falling apart, was calculated. The energies leave out the entropy that a gas loses on binding, and any solvent, so they don't by themselves say which density forms. ", "face": {"name": "bare monoclinic ZrO₂(-111)", "made": "The slab was cut from the bulk crystal, with 3 trilayers, of which the lowest is held. Its back is bare and relaxed. It keeps the lattice constants of r²SCAN+rVV10, and was relaxed again in each layer's own cell."}, "molecule": {"formula": "C₈H₁₈S", "smiles": "SCCCCCCCC", "R": "octyl"}, "equation": "R–SH → RS* + H*", "notation": "* marks what is on the face, and a negative energy is downhill from the clean face and the gas. The H* is on one of the face's anions. A tilt is from the face's normal, and the thickness runs from the clean face's highest atom to each molecule's highest, both other than H, and is averaged over the cell's molecules. The change of work function is that of the vacuum level over the face, against that under the slab. It leaves out band bending.", "layers": [{"molecules_per_nm²": 4.51, "area_per_molecule_Å²": 22.2, "molecules_in_the_cell": 2, "k_points": "3×3", "energy_of_the_equation_per_molecule_eV": {"rev-vdW-DF2": -1.67, "r²SCAN+rVV10": -1.81, "optB88-vdW": -2.0, "BEEF-vdW": -1.07}, "energy_per_area_in_rev-vdW-DF2_eV_per_nm²": -7.5, "change_of_work_function_eV": {"rev-vdW-DF2": -0.56, "r²SCAN+rVV10": -0.51, "optB88-vdW": -0.56, "BEEF-vdW": -0.5}, "tilt_of_each_tail_degrees": [40, 41], "thickness_Å": 9.3, "gauche_bonds_within_the_cell's_tails": 0, "each_molecule's_bonds_to_the_face_Å": ["S–Zr 2.94", "S–Zr 2.61"], "packings_relaxed_with_the_potential": 442, "DFT's_other_packings_above_it_eV_per_molecule": [0.04, 0.16], "notes_on_the_results": {"doubts": ["Protons moved as it relaxed. In each cell the molecules have given 1 to the face, where by the equation they give 2. The values are of the relaxed structure."]}}, {"molecules_per_nm²": 2.25, "area_per_molecule_Å²": 44.3, "molecules_in_the_cell": 1, "k_points": "3×3", "energy_of_the_equation_per_molecule_eV": {"rev-vdW-DF2": -2.06, "r²SCAN+rVV10": -2.29, "optB88-vdW": -2.36, "BEEF-vdW": -1.45}, "energy_per_area_in_rev-vdW-DF2_eV_per_nm²": -4.7, "change_of_work_function_eV": {"rev-vdW-DF2": -0.76, "r²SCAN+rVV10": -0.72, "optB88-vdW": -0.75, "BEEF-vdW": -0.69}, "tilt_of_each_tail_degrees": [70], "thickness_Å": 4.8, "gauche_bonds_within_the_cell's_tails": 0, "each_molecule's_bonds_to_the_face_Å": ["S–Zr 2.65, S–Zr 2.86"], "packings_relaxed_with_the_potential": 218, "DFT's_other_packings_above_it_eV_per_molecule": [0.15]}], "between_the_densities": {"molecules_per_nm²_with_the_lowest_energy_per_molecule": {"rev-vdW-DF2": 2.25, "r²SCAN+rVV10": 2.25, "optB88-vdW": 2.25, "BEEF-vdW": 2.25}, "one_density_is_within_0.05_eV_of_the_lowest_in_every_method": true, "energy_of_each_added_molecule_eV": {"from 2.25 to 4.51 per nm²": {"rev-vdW-DF2": -1.3, "r²SCAN+rVV10": -1.3, "optB88-vdW": -1.6, "BEEF-vdW": -0.7}}, "note": "An added molecule's energy is a small difference between two layers, which magnifies their errors several times."}, "structure_of_one_layer": {"molecules_per_nm²": 4.51, "cell_Å": [[6.32, 3.705, 0.0], [-5.65, 3.705, 0.0], [0.0, 0.0, 42.0]], "atoms_Å": ["O -3.97 3.23 1.00 held", "O 5.03 4.15 1.45 held", "O -1.21 4.24 1.54 held", "Zr -2.44 2.35 1.90 held", "O 2.58 4.36 1.93 held", "Zr 3.83 2.60 2.15 held", "Zr 0.66 3.83 2.43 held", "O 1.80 2.03 2.14 held", "Zr 0.59 0.35 2.43 held", "O 0.23 5.85 2.95 held", "O -0.56 2.26 3.15 held", "O -3.38 3.10 3.50 held", "O 3.76 2.94 4.15", "O 1.04 3.90 4.52", "O 0.25 0.31 4.75", "Zr -0.10 5.77 5.06", "O -1.39 4.17 5.29", "Zr -0.27 2.30 5.34", "Zr -3.37 3.56 5.52", "O -2.23 1.72 5.57", "Zr 2.79 3.86 5.78", "O 1.80 1.86 6.11", "O 1.65 5.69 6.30", "O 4.58 3.00 6.65", "O -0.26 2.66 7.41", "O -3.04 3.61 7.72", "O 2.45 3.73 7.89", "Zr 1.49 1.75 8.28", "O 0.27 0.13 8.74", "Zr 2.06 5.71 8.56", "Zr 4.54 3.28 8.63", "O 0.05 5.15 8.71", "Zr -1.27 3.57 8.99", "O -2.22 1.58 9.20", "O -2.36 5.46 9.36", "O 0.47 2.67 9.96", "S -1.74 3.73 11.89", "C -2.95 5.04 12.37", "C -3.11 5.18 13.89", "C -3.97 6.39 14.29", "C -4.10 6.57 15.81", "C -4.88 7.83 16.22", "C -5.01 8.02 17.73", "C -5.75 9.31 18.12", "C -5.89 9.51 19.63", "H -3.91 4.82 11.88", "H -2.58 5.98 11.93", "H -2.11 5.28 14.35", "H -3.54 4.26 14.31", "H -4.98 6.30 13.84", "H -3.53 7.31 13.85", "H -3.10 6.60 16.27", "H -4.60 5.68 16.25", "H -4.38 8.72 15.79", "H -5.88 7.81 15.76", "H -5.53 7.15 18.17", "H -4.00 8.03 18.19", "H -6.76 9.30 17.66", "H -5.23 10.17 17.68", "H -4.91 9.56 20.12", "H -6.43 10.44 19.86", "H -6.45 8.68 20.10", "S 1.92 5.33 11.13", "C 0.49 6.34 11.64", "C 0.37 6.45 13.15", "C -0.49 7.64 13.55", "C -0.61 7.83 15.06", "C -1.38 9.09 15.43", "C -1.52 9.31 16.93", "C -2.26 10.61 17.26", "C -2.42 10.85 18.75", "H -0.43 5.90 11.21", "H 0.62 7.34 11.20", "H 1.38 6.57 13.59", "H -0.03 5.50 13.57", "H -1.50 7.55 13.10", "H -0.06 8.55 13.10", "H 0.41 7.87 15.50", "H -1.09 6.94 15.51", "H -0.88 9.96 14.96", "H -2.39 9.04 14.97", "H -2.04 8.45 17.39", "H -0.51 9.33 17.39", "H -3.25 10.59 16.77", "H -1.72 11.46 16.80", "H -1.44 10.89 19.25", "H -2.95 11.79 18.96", "H -2.99 10.03 19.22", "H -2.70 2.71 11.78", "H 0.98 3.34 10.50"]}, "run_times": ["rev-vdW-DF2 relaxation of a molecule in VASP, with the learned potential PET-MAD-S choosing the steps, 2 runs (27 atoms): 268 to 273 s each on 32 vCPUs (AMD EPYC).", "single points of a molecule in VASP, in rev-vdW-DF2, optB88-vdW, BEEF-vdW (27 atoms): 271 s on 32 vCPUs (AMD EPYC).", "single points of a molecule in VASP, in r²SCAN+rVV10 (27 atoms): 659 s on 32 vCPUs (AMD EPYC).", "search over packings with the learned potential PET-MAD-S and D3, 6 runs (54 to 90 atoms): 381 to 1,354 s each on 32 vCPUs (AMD EPYC).", "rev-vdW-DF2 relaxation in VASP, with the learned potential PET-MAD-S choosing the steps, 5 runs (63 to 90 atoms): 438 to 756 s each on 32 vCPUs (AMD EPYC, Intel Xeon).", "rev-vdW-DF2 relaxation in VASP, with the learned potential PET-MAD-S choosing the steps, 3 runs (36 atoms): 517 to 1,429 s each on 16 vCPUs (AMD EPYC, Intel Xeon).", "single points in VASP, in rev-vdW-DF2, optB88-vdW, BEEF-vdW, 2 runs (63 to 90 atoms): 486 to 494 s each on 32 vCPUs (AMD EPYC, Intel Xeon).", "single points in VASP, in r²SCAN+rVV10, 3 runs (36 to 90 atoms): 753 to 869 s each on 32 vCPUs (AMD EPYC, Intel Xeon).", "single points in VASP, in rev-vdW-DF2, with spin, 2 runs (63 to 90 atoms): 461 to 730 s each on 32 vCPUs (AMD EPYC).", "single points in VASP, in rev-vdW-DF2, optB88-vdW, BEEF-vdW (36 atoms): 1,138 s on 16 vCPUs (AMD EPYC).", "search over packings with the learned potential PET-MAD-S and D3, 6 runs (45 to 63 atoms): 152 to 308 s each on 16 vCPUs (AMD EPYC, Intel Xeon)."]}